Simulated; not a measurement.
{"film": "amorphous In–Zn oxide (In:Zn = 1:2)", "defect": "one added O", "series": "Added O atoms in amorphous In–Zn oxide (In:Zn = 1:2), from site to site", "method": "Plane-wave PAW DFT in our DFT code, at the one k-point (¼, ¼, ¼) and at the film's own fixed lattice. r²SCAN found the structures, with the middle of a smooth cutoff at 330 eV in the searches and then at 540 eV. HSE06, DD-PBE0 and HISS are single points at those structures, at 510 eV. DD-PBE0 has 1/ε∞ = 0.249 of exact exchange, by the film's calculated ε∞, and HISS is a double range-separated hybrid. An even number of electrons was relaxed without spin, and then tested for a lower magnetic state in r²SCAN, but in the hybrids only at a peroxide's saddles with a narrow gap. \"HSE06, relaxed\" is no single point, but has each structure converged again in HSE06. At each charge DFT relaxed starting structures about the site. Where a first round of those gave a form of the wanted sort, with an even number of electrons, a learned potential proposed more. The lowest form of that sort was taken, which needn't be the lowest in the cell. Where hops were searched, it then settled, step by step, into any lower minimum that it reaches with its charge kept, either over less than 0.2 eV or, if that minimum is no hop away, by a way no higher than its lowest hop. The film wasn't annealed about it. At −2 the added O is an oxide ion like the rest, and is taken to be the one that is left over when all O are matched to the perfect film's sites by the least movement. At 0 two O are bonded, as a peroxide. The first starts lay within about 3.5 Å of the chosen O, and were followed wherever they relaxed to. The charge −1, which has one hole within 4.2 Å of the added O, was searched from their forms. A single hole counts as trapped if two atoms have at least 0.45 of its spin in r²SCAN, by Hirshfeld's moments. r²SCAN tends to spread a hole, and to distort the film too little about it. It may find none where a hybrid would, and the hybrids' single points may bind one too weakly. That, or a missed form, would make the correlation energy U too low. So a hole was also relaxed in HSE06 directly, with the metals pushed back from one O near the defect, and the spin set there. It began from r²SCAN's lowest minimum, or from the form with no hole, and r²SCAN's starts may include its result. In \"HSE06, relaxed\", levels and comparisons between sites take the lower of the two forms, unless that hole went over 4.2 Å away. Where it's over 0.1 eV the lower, those comparisons leave out the other methods' values that involve this charge, as a film's means always do. They leave out those values in every method where HSE06's hole didn't stay at the defect, and r²SCAN's lies over 0.2 eV above one that spread or went elsewhere. A hop moves the defect by over 1.5 Å, or changes which anions are bonded to each other. It keeps its charge all the way, and in r²SCAN has a barrier back of at least 0.15 eV. Ways on which the charge leaves for a band weren't aimed at, and don't count. An oxide ion often moves by pushing on the next, so any O within 3 Å of it may make that move. But where the spare's own place moves no more than 1.5 Å, it's called a rearrangement, and isn't ranked among the ion's hops. A peroxide's paths were searched without spin, so a lower one on which its two holes part would be missed. A hop's barrier is r²SCAN's highest saddle over the start, with no zero-point energy or correction for images. Where it has several, those within 0.1 eV of that one were tested too, and some lower ones, as where its prefactor is large. So was every saddle at which a peroxide's bond is over 1.6 Å long, or shared with a third O, as the hybrids raise those. Its rate adds the waiting time over any of them that lengthens the wait by a quarter or more in some method. An untested one may still be the slowest. A rate is along that one way, and counts no time in any minimum but the start. A hop's end may fall further. A single hop may be undone, so these aren't the activation energies of diffusion. Climbing-image nudged elastic bands (NEBs) ran towards the likeliest neighbouring minima. A saddle was sought at each hump, and any that converged was relaxed down both sides, until saddles, or NEBs with no hump, joined the two ends, or a few rounds had run. The lowest hops found are given, with each sort of end in turn. Rates are from harmonic transition-state theory with quantum modes and no thermal expansion, times Skodje and Truhlar's tunnelling factor for a parabolic barrier. A prefactor is one saddle's rate divided by exp(−barrier/kT), so it includes the zero-point energy, which the barrier leaves out. Every method's rate has r²SCAN's prefactor, in which any other mode within 15 cm⁻¹ of zero counts as 15. The modes are the whole cell's, at the lower cutoff. Structures and charges are r²SCAN's. A way that was still unjoined after a few rounds of NEBs was dropped, unless those put it under every joined hop, in which case more were run. In, Ga and Zn count as bonded to O, F or N within 2.65, 2.35 and 2.5 Å, and to Cl within 0.35 more. Two anions are bonded within 2.1 Å, or 2.3 with Cl. A metal's count of O leaves out an added O₂. Its bond to O is broken or made if it passes that length by 0.15 Å on both sides.", "film's_making": "The film is modelled by 7 cubic, periodic and stoichiometric cells of 156 atoms, with no surface and no hydrogen of their own. A learned potential cooled each from a melt, at 10 K/ps from 1,900 to 700 K, at no pressure. 1 more of this film's cells was dropped for beginning to crystallise. r²SCAN relaxed the cells to zero pressure, though a cube keeps a shear stress of about 1 GPa, and aged them: it put a vacancy (neutral, and +2) or a proton at each O, or a hydride beside each metal atom, relaxed, undid that and relaxed again, and kept any form that was over 0.04 eV lower with no O–O or metal–metal bond. A wider search can still find lower ones. A sputtered or ALD film isn't made so, and its structure may differ.", "known_errors": "At 14 sites of seven such defects in two compositions, r²SCAN's search was repeated with about twice the starts and paths. Two, of F and Cl in an O's place, found lower starts and hadn't ended. Of the others' 14 lowest barriers, eight stayed within 0.05 eV, and six fell, by 3 to 23%, so a lower hop is often missed. Converged again in cells four times as large, in r²SCAN at the lower cutoff, 13 barriers moved by 0.06 eV (root mean square; 4% of their mean), and one of them by about 20%. Another, which moves 26 atoms, didn't converge there. At the same structures, 94 r²SCAN barriers, none of them O₂'s, differed in VASP by 0.05 eV (root mean square; 4% of their mean), and the oxide ion's by 9%. Against the RPA at the same structures, 131 barriers of F, Cl, N₂ and the oxide ion differed by 8% in r²SCAN, 4% in HSE06, 5% in DD-PBE0 and 14% in HISS (root mean squares, over their mean of 1.3 eV). But 31 of a peroxide were on average 5% under the RPA's in r²SCAN, and 28% over it in HSE06, 33% in DD-PBE0 and 55% in HISS. These defects' prefactors weren't tested, and nor was the harmonic approximation.", "lab_check": "We know of no measured barrier or rate that is surely this defect's, so these values are unchecked.", "cell": {"atoms": "In24 Zn48 O84", "side_Å": 12.48, "film's_density_g/cm³": 6.17}, "site": "cell 4, site 102, an O that was chosen at random, apart from its cell's others", "charges": [{"charge": "−2", "start": {"it_is": "an oxide ion", "its_anions": [{"atom": "O", "its_metals_(and_how_many_O_each_has)": "Zn at 2.02 Å (4 O), Zn at 2.02 Å (4 O), In at 2.12 Å (5 O), In at 2.30 Å (6 O)", "Bader_charge_e": -1.26}]}, "other_charges'_lowest_forms,_with_electrons_at_the_conduction_edge": {"0": {"away_Å": 8.0, "over_this_start,_with_that_move_but_no_barrier_eV": {"r²SCAN": 1.02, "HSE06": 1.18, "DD-PBE0": 1.79, "HISS": 1.77, "HSE06, relaxed": 1.23}}, "−1": {"away_Å": 6.3, "over_this_start,_with_that_move_but_no_barrier_eV": {"HSE06, relaxed": 1.11}}}, "search": "85 relaxations at neighbouring places, 33 NEBs and 30 saddles, some of which may be the same", "hops": [{"hop": "the spare oxide ion moves on", "the_spare's_place_moves,_whichever_O_takes_it,_by_Å": 6.57, "saddles_on_the_way": 3, "film's_change": {"furthest_move": "O by 2.74 Å", "move_over_0.5_Å": "5 O, 1 In and 3 Zn", "bonds_broken": "3 In–O and 4 Zn–O", "bonds_made": "3 In–O and 4 Zn–O"}, "saddle": {"its_unstable_mode_moves_most": "O", "moving_O's_metals": "Zn at 1.88 Å (4 O), In at 2.08 Å (6 O), Zn at 2.32 Å (4 O), In at 2.58 Å (6 O)", "atoms_within_3.5_Å_of_the_moving_O_xyz": "O 0.00 0.00 0.00; Zn -1.12 1.00 -1.14; In 1.82 -0.52 -0.86; Zn 0.12 1.07 2.05; O 1.30 -0.37 2.17; Zn 0.40 -1.97 1.60; In -1.34 -2.04 -0.83; O -2.57 -0.28 -0.76; O -1.57 -1.95 1.27; O 0.45 -2.05 -2.07; O 1.47 0.82 -2.45; Zn -2.76 0.01 1.18; O 1.96 -2.33 0.32; O -1.48 2.80 -0.26; O 2.99 1.25 -0.06; O -1.81 1.15 2.56", "imaginary_wavenumber_cm⁻¹": 98}, "end": {"it_is": "an oxide ion", "its_anions": [{"atom": "O", "its_metals_(and_how_many_O_each_has)": "Zn at 1.90 Å (4 O), In at 2.06 Å (6 O), In at 2.20 Å (6 O), Zn at 2.31 Å (5 O)", "Bader_charge_e": -1.27}]}, "end_over_the_start_eV": {"r²SCAN": 0.21, "HSE06": 0.04, "DD-PBE0": 0.04, "HISS": -0.22, "HSE06, relaxed": 0.04}, "barrier_eV": {"r²SCAN": 0.51, "HSE06": 0.41, "DD-PBE0": 0.41, "HISS": 0.22, "HSE06, relaxed": 0.41}, "barrier's_range_across_methods": {"eV": 0.29, "percent_of_their_mean": 74}, "zero-point_change_eV": 0.05, "other_saddles_that_slow_it": [{"over_r²SCAN's_highest_eV": {"r²SCAN": -0.05, "HSE06": -0.08, "DD-PBE0": -0.08, "HISS": -0.15}, "imaginary_wavenumber_cm⁻¹": 61, "zero-point_change_eV": 0.08, "prefactor_THz": {"100 °C": 0.14, "250 °C": 0.21, "400 °C": 0.25}}], "rates": {"100 °C": {"prefactor_THz": 0.65, "log10_of_the_rate_per_second": {"r²SCAN": 4.6, "HSE06": 6.2, "DD-PBE0": 6.1, "HISS": 8.8, "HSE06, relaxed": 6.2}, "range_in_decades": 4.2}, "250 °C": {"prefactor_THz": 0.84, "log10_of_the_rate_per_second": {"r²SCAN": 6.6, "HSE06": 7.8, "DD-PBE0": 7.8, "HISS": 9.7, "HSE06, relaxed": 7.8}, "range_in_decades": 3.1}, "400 °C": {"prefactor_THz": 0.95, "log10_of_the_rate_per_second": {"r²SCAN": 7.7, "HSE06": 8.6, "DD-PBE0": 8.6, "HISS": 10.2, "HSE06, relaxed": 8.6}, "range_in_decades": 2.5}}, "notes": ["Its rates count the other saddle given too, while the barrier and the prefactor beside them are those of r²SCAN's highest alone. A height over it is from single points at both saddles, as the search left them, with spin tested only at a narrow gap. Relaxed HSE06 takes HSE06's."]}, {"hop": "the spare oxide ion moves on", "the_spare's_place_moves,_whichever_O_takes_it,_by_Å": 6.93, "saddles_on_the_way": 4, "film's_change": {"furthest_move": "O by 2.82 Å", "move_over_0.5_Å": "8 O, 4 Zn and 1 In", "bonds_broken": "5 In–O and 4 Zn–O", "bonds_made": "3 In–O and 4 Zn–O"}, "saddle": {"its_unstable_mode_moves_most": "Zn", "moving_O's_metals": "In at 2.12 Å (6 O), In at 2.13 Å (6 O), In at 2.17 Å (6 O)", "atoms_within_3.5_Å_of_the_moving_O_xyz": "O 0.00 0.00 0.00; In 0.46 -1.05 1.78; In 0.50 1.80 1.01; In -0.98 1.01 -1.65; Zn -2.30 0.10 1.13; O -1.04 0.61 2.41; Zn -1.01 -2.27 -1.43; O -1.23 -2.61 0.48; O -0.88 2.78 -0.32; O -0.98 -0.82 -2.68; O -2.82 0.81 -0.57; O 2.31 2.03 -0.15; O 1.68 0.58 2.52; O 2.54 -1.41 1.05; Zn 1.10 -0.75 -2.86; O 0.82 1.26 -2.79; O 0.95 -2.51 -1.96; Zn 3.14 0.68 1.20", "imaginary_wavenumber_cm⁻¹": 31}, "end": {"it_is": "an oxide ion", "its_anions": [{"atom": "O", "its_metals_(and_how_many_O_each_has)": "Zn at 1.93 Å (4 O), Zn at 2.05 Å (5 O), Zn at 2.13 Å (5 O), In at 2.23 Å (6 O)", "Bader_charge_e": -1.29}]}, "end_over_the_start_eV": {"r²SCAN": 0.65, "HSE06": 0.54, "DD-PBE0": 0.54, "HISS": 0.26, "HSE06, relaxed": 0.53}, "barrier_eV": {"r²SCAN": 0.83, "HSE06": 0.73, "DD-PBE0": 0.73, "HISS": 0.51}, "barrier's_range_across_methods": {"eV": 0.32, "percent_of_their_mean": 46}, "zero-point_change_eV": 0.09, "rates": {"100 °C": {"prefactor_THz": 0.062, "log10_of_the_rate_per_second": {"r²SCAN": -0.4, "HSE06": 1.0, "DD-PBE0": 0.9, "HISS": 3.9}, "range_in_decades": 4.3}, "250 °C": {"prefactor_THz": 0.093, "log10_of_the_rate_per_second": {"r²SCAN": 3.0, "HSE06": 4.0, "DD-PBE0": 3.9, "HISS": 6.1}, "range_in_decades": 3.1}, "400 °C": {"prefactor_THz": 0.11, "log10_of_the_rate_per_second": {"r²SCAN": 4.8, "HSE06": 5.6, "DD-PBE0": 5.6, "HISS": 7.2}, "range_in_decades": 2.4}}, "notes": ["At the saddle, a run in relaxed HSE06 failed.", "Much of the cell rearranges on the way, so its barrier and prefactor may depend strongly on the cell's size."]}], "barriers_of_the_other_hops_that_were_found,_in_r²SCAN_at_the_lower_cutoff_eV": [0.97, 1.09, 1.72, 1.95, 1.99], "notes": ["While its hops were searched, it settled 0.40 eV under the first search's lowest form, in r²SCAN, and they start from there."]}, {"charge": "0", "start": {"it_is": "a peroxide ion", "bonds": ["O–O at 1.479 Å"], "its_anions": [{"atom": "O", "its_metals_(and_how_many_O_each_has)": "Zn at 1.97 Å (4 O), In at 2.09 Å (6 O)", "Bader_charge_e": -0.71}, {"atom": "O", "its_metals_(and_how_many_O_each_has)": "Zn at 2.06 Å (4 O), Zn at 2.12 Å (4 O), Zn at 2.18 Å (5 O)", "Bader_charge_e": -0.7}]}, "other_charges'_lowest_forms,_with_electrons_at_the_conduction_edge": {"−1": {"away_Å": 6.6, "over_this_start,_with_that_move_but_no_barrier_eV": {"HSE06, relaxed": -0.12}}, "−2": {"away_Å": 8.0, "over_this_start,_with_that_move_but_no_barrier_eV": {"r²SCAN": -1.02, "HSE06": -1.18, "DD-PBE0": -1.79, "HISS": -1.77, "HSE06, relaxed": -1.23}}}, "search": "36 relaxations at neighbouring places, 15 NEBs and 16 saddles, some of which may be the same", "hops": [{"hop": "the O–O bond passes to another pair of O", "saddles_on_the_way": 1, "film's_change": {"furthest_move": "O by 2.23 Å", "move_over_0.5_Å": "3 O, 1 Zn and 1 In", "bonds_broken": "1 In–O and 3 Zn–O", "bonds_made": "2 In–O and 4 Zn–O"}, "saddle": {"its_unstable_mode_moves_most": "O", "bonds": ["O–O at 1.896 Å", "O–O at 1.951 Å"], "its_anions": [{"atom": "O", "its_metals_(and_how_many_O_each_has)": "Zn at 2.07 Å (5 O), In at 2.18 Å (6 O), Zn at 2.29 Å (5 O), Zn at 2.35 Å (5 O)", "Bader_charge_e": -1.0}, {"atom": "O", "its_metals_(and_how_many_O_each_has)": "Zn at 1.95 Å (4 O), Zn at 2.01 Å (4 O), In at 2.10 Å (6 O)", "Bader_charge_e": -1.05}, {"atom": "O", "its_metals_(and_how_many_O_each_has)": "Zn at 1.98 Å (5 O), Zn at 1.98 Å (5 O), Zn at 2.15 Å (4 O)", "Bader_charge_e": -0.68}], "moving_O's_metals": "Zn at 1.98 Å (5 O), Zn at 1.98 Å (5 O), Zn at 2.15 Å (4 O)", "atoms_within_3.5_Å_of_the_moving_O_xyz": "O 0.00 0.00 0.00; O 0.32 -1.86 0.19; O -0.26 1.93 -0.12; Zn 1.81 -0.22 0.77; Zn -1.62 -0.73 0.88; Zn -0.86 0.17 -1.96; O 0.82 -0.51 -2.53; O 1.50 1.39 2.00; O -2.89 0.32 -0.27; O -1.68 0.40 2.54; Zn -2.18 2.12 -0.44; In 0.34 -2.55 -1.88; Zn 0.45 2.54 -1.90; O -1.61 -1.58 -2.35; O 3.30 -0.24 -0.59; Zn 0.12 0.75 3.30; Zn 2.57 0.39 -2.32; O -1.43 2.01 -2.47", "imaginary_wavenumber_cm⁻¹": 309}, "end": {"it_is": "a peroxide ion", "bonds": ["O–O at 1.479 Å"], "its_anions": [{"atom": "O", "its_metals_(and_how_many_O_each_has)": "Zn at 2.03 Å (5 O), In at 2.18 Å (6 O)", "Bader_charge_e": -0.7}, {"atom": "O", "its_metals_(and_how_many_O_each_has)": "Zn at 1.98 Å (4 O), Zn at 1.98 Å (4 O), Zn at 2.33 Å (6 O)", "Bader_charge_e": -0.71}]}, "end_over_the_start_eV": {"r²SCAN": 0.24, "HSE06": 0.13, "DD-PBE0": 0.14, "HISS": 0.01, "HSE06, relaxed": 0.15}, "barrier_eV": {"r²SCAN": 1.05, "HSE06": 1.39, "DD-PBE0": 1.41, "HISS": 1.63, "HSE06, relaxed": 1.4}, "barrier's_range_across_methods": {"eV": 0.59, "percent_of_their_mean": 43}, "zero-point_change_eV": -0.01, "rates": {"100 °C": {"prefactor_THz": 5.1, "log10_of_the_rate_per_second": {"r²SCAN": -1.4, "HSE06": -6.1, "DD-PBE0": -6.3, "HISS": -9.4, "HSE06, relaxed": -6.2}, "range_in_decades": 7.9}, "250 °C": {"prefactor_THz": 4.8, "log10_of_the_rate_per_second": {"r²SCAN": 2.6, "HSE06": -0.7, "DD-PBE0": -0.9, "HISS": -3.1, "HSE06, relaxed": -0.8}, "range_in_decades": 5.7}, "400 °C": {"prefactor_THz": 4.7, "log10_of_the_rate_per_second": {"r²SCAN": 4.8, "HSE06": 2.2, "DD-PBE0": 2.1, "HISS": 0.4, "HSE06, relaxed": 2.2}, "range_in_decades": 4.4}}}], "barriers_of_the_other_hops_that_were_found,_in_r²SCAN_at_the_lower_cutoff_eV": [1.08, 1.14, 1.6, 1.71, 1.73, 1.82], "notes": ["In r²SCAN, HSE06, DD-PBE0, HISS and relaxed HSE06, another charge's lowest form lies under the top of every hop that was found, so it may sooner change its charge in a film that has free electrons. Doing so in place may take more."]}], "note_on_the_runs": "A run of rough relaxations has up to four, with the time of all and the steps of the longest.", "run_times": ["rough r²SCAN relaxations of a search, in our DFT code, 33 runs (157 atoms): 221 to 1,763 s each on 4 vCPUs (AMD EPYC, AMD EPYC 9755, Intel Xeon).", "rough r²SCAN bands, with their saddles and descents, in our DFT code, 48 runs (157 atoms): 125 to 2,830 s each on 4 vCPUs (AMD EPYC, AMD EPYC 9755, Intel Xeon).", "r²SCAN saddle search and single point, in our DFT code, 3 runs (157 atoms): 371 to 813 s each on 8 vCPUs (Intel Xeon).", "single points in HSE06, DD-PBE0, HISS, with the search for lower states, in our DFT code, 6 runs (157 atoms): 35 to 62 s each on one H100.", "HSE06 saddle search and single point, in our DFT code, 2 runs (157 atoms): 27 to 37 s each on one H100.", "r²SCAN relaxation and single point, in our DFT code, 3 runs (157 atoms): 308 to 327 s each on 8 vCPUs (Intel Xeon).", "HSE06 relaxation and single point, in our DFT code, 3 runs (157 atoms): 20 to 24 s each on one H100.", "the whole cell's rough r²SCAN force constants, by finite differences, in our DFT code, 7 runs (157 atoms): 148 to 186 s each on one H100.", "single points in r²SCAN, HSE06, DD-PBE0, HISS, with the search for lower states, in our DFT code, 4 runs (157 atoms): 36 to 53 s each on one H100."]}